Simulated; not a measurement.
{"property": "ideal shear strength", "host": "SnO2", "host_structure": "rutile-type", "load": "shear on (1 1 0) along [0 0 1]", "series": ["Ideal strengths of rutile-type SnO2", "The ideal strength of rutile-type crystals in shear on (1 1 0) along [0 0 1]"], "definition": "The crystal's (1 1 0) planes, whose normal is z, are sheared evenly towards [0 0 1], which is x, with its atoms and the other five stresses relaxed. The ideal strength is the first peak of the true stress against the engineering strain, along a path that keeps the cell's periodicity and the symmetry that the load leaves. It is an upper bound for a crystal with no defects, and real ones usually fail far below it.", "method": "r²SCAN, PBEsol and RPBE each relaxed the crystal and followed its own path, in VASP 6.6.1 (a patched build), in a cell of 6 atoms with 432 k-points and Gaussian smearing of 0.07 eV. All values are from plane waves to 600 eV and the PAW datasets Sn_d_GW and O_GW_new. Stresses were corrected for the basis's Pulay stress. An optimiser of ours relaxed whatever the load's symmetry leaves free, until what was left should change the stress by about 1% or 0.02 GPa, though a point, even the peak, can be some 6% high where the crystal is about to give way. The highest point was then nudged, within that symmetry, and relaxed again more tightly. A fall of under 2% or 0.03 GPa isn't counted as a peak. The peak is the highest calculated point, so its strain can be off by half a step, and its stress can be about 2% low. HSE06 is a single point at r²SCAN's peak, on 54 k-points. Its stress is the slope of its energy along that path, with r²SCAN's change to the finer mesh added, so it only estimates its own peak. The runs had no spin. r²SCAN's path was tested near its highest stress, and further back if it was unstable there. The test took the phonons by finite displacements (Phonopy), at the 4 wavevectors of a supercell of 24 atoms with 24 k-points, and long waves in every direction from the elastic constants under that stress. It misses instabilities at other wavevectors, and any that has healed by that strain. Wavevectors are in the conventional cell's reciprocal vectors. Gaps are those on the k-mesh. There is no spin–orbit coupling, zero-point motion or temperature.", "known_errors": "On the cases calculated so far, the main method missed its check against published measurements, most of them taken from abstracts or at second hand: a crystal's lowest limit in shear differed from the stress at an indenter's first pop-in by 38% (1.9 GPa) at the median of 22 crystals, and was the higher in 12, and the order was right in 83% of the pairs whose measurements differ by over 30%. In a sample of cases, a finer k-mesh with less smearing moved most peaks by under 1%, but several metals' by up to 7%. Where a curve pauses, the mesh can also decide whether that pause counts as the first peak, and so change the value severalfold. Single points in a second code, our DFT code, on the same structures gave most peak stresses within 2%, and all over 1 GPa within 6%. Where PBEsol's peak was estimated in the same way as HSE06's, as a test, it missed that functional's own by 1% at the median, but by over 10% in a few cases.", "peak_stress_GPa": {"r2SCAN": 20.6, "PBEsol": 18.6, "RPBE": 16.0, "HSE06": 20.8}, "agreement": "The methods span 4.8 GPa, or 25% of their mean size.", "strain_at_the_peak_percent": {"r2SCAN": 28.0, "PBEsol": 28.0, "RPBE": 28.0}, "how_the_path_ends": {"r2SCAN, PBEsol and RPBE": "The stress passes through a smooth peak."}, "earlier_instability": "In r²SCAN no tested phonon or long wave is clearly unstable at a strain of 24.5%, where the stress is 97% of its highest.", "peak_stress_over_modulus_under_this_load_r2SCAN": 0.207, "unstrained_crystal": {"space_group": "P4_2/mnm (136)", "conventional_cell_to_which_the_indices_refer": {"r2SCAN": {"a_ang": 4.762, "c_ang": 3.203}, "PBEsol": {"a_ang": 4.769, "c_ang": 3.211}, "RPBE": {"a_ang": 4.876, "c_ang": 3.251}}, "modulus_under_this_load_from_the_elastic_constants_r2SCAN_GPa": 99, "the_same_from_a_parabola_through_the_path's_first_three_points_r2SCAN_GPa": 99, "structure_r2SCAN": {"cell_ang": [[0.0, 3.367, 3.367], [0.0, -3.367, 3.367], [3.203, 0.0, 0.0]], "atoms_ang": ["Sn 0.000 0.000 0.000", "Sn 1.601 0.000 3.367", "O 0.000 0.000 2.060", "O 0.000 0.000 4.674", "O 1.601 -2.060 3.367", "O 1.601 2.060 3.367"]}}, "path_r2SCAN": {"columns": ["strain_percent", "stress_GPa", "energy_meV_per_atom", "volume_change_percent", "strain_along_z_percent", "the_Sn–O_bond_that_stretches_most_ang", "gap_eV"], "rows": ["0.0 | 0.0 | 0.0 | 0.0 | 0.0 | 2.06 | 1.73", "1.4 | 1.39 | 0.7 | 0.0 | 0.0 | 2.061 | 1.73", "3.5 | 3.47 | 4.6 | 0.0 | 0.1 | 2.063 | 1.72", "7.0 | 6.87 | 18.3 | 0.2 | 0.2 | 2.069 | 1.67", "10.5 | 10.1 | 40.9 | 0.4 | 0.5 | 2.081 | 1.6", "14.0 | 13.2 | 72.2 | 0.6 | 0.9 | 2.097 | 1.5", "17.5 | 15.9 | 111.4 | 1.0 | 1.4 | 2.12 | 1.4", "21.0 | 18.3 | 157.9 | 1.4 | 2.0 | 2.149 | 1.29", "24.5 | 19.9 | 210.3 | 1.9 | 2.8 | 2.19 | 1.17", "28.0 | 20.6 | 267.1 | 2.6 | 3.8 | 2.247 | 1.07", "31.5 | 20.0 | 324.6 | 3.3 | 5.0 | 2.322 | 0.98"]}, "tests_of_stability_r2SCAN": {"columns": ["strain_percent", "lowest_phonon", "stiffness_of_the_softest_long_wave_GPa"], "rows": ["24.5 | 1.56 THz at q = (0.5, 0.5, 0) | 4.5"]}, "path_PBEsol_strain_percent_and_stress_GPa": "0.0 0.0; 1.4 1.25; 3.5 3.12; 7.0 6.18; 10.5 9.13; 14.0 11.9; 17.5 14.3; 21.0 16.4; 24.5 17.9; 28.0 18.6; 31.5 18.1", "path_RPBE_strain_percent_and_stress_GPa": "0.0 0.0; 1.4 1.13; 3.5 2.81; 7.0 5.56; 10.5 8.19; 14.0 10.6; 17.5 12.7; 21.0 14.5; 24.5 15.6; 28.0 16.0; 29.8 15.8; 31.5 15.1", "at_the_highest_stress_r2SCAN": {"space_group": "C2/m (12)", "stresses_xx_yy_zz_yz_xz_xy_GPa_tension_positive": [0.0, 0.0, 0.04, 0.0, 20.6, 0.0], "bonds_in_the_cell_with_their_lengths_unstrained_and_here_ang": ["2 Sn–O: 2.06 to 2.25", "2 Sn–O: 2.07 to 2.21", "2 Sn–O: 2.06 to 2.10", "4 Sn–O: 2.07 to 2.05", "2 Sn–O: 2.07 to 1.95"], "structure": {"cell_ang": [[0.943, 3.45, 3.495], [0.943, -3.45, 3.495], [3.088, 0.0, 0.0]], "atoms_ang": ["Sn 0.000 0.000 0.000", "Sn 2.487 0.000 3.495", "O 0.769 0.000 2.111", "O 1.116 0.000 4.879", "O 2.487 -2.103 3.495", "O 2.487 2.103 3.495"]}}, "gaps_there_on_HSE06's_mesh_eV": {"HSE06": 2.11, "r2SCAN": 1.07}, "run_times": ["r²SCAN relaxation of the crystal, in VASP (6 atoms): 297 s on 16 vCPUs (AMD EPYC).", "r²SCAN relaxations along the path, in VASP (6 atoms): 1,066 s on 16 vCPUs (AMD EPYC).", "HSE06 single point at the peak, in VASP (6 atoms): 1,704 s on 32 vCPUs (Intel Xeon).", "r²SCAN single point at the peak, in VASP (6 atoms): 33 s on 16 vCPUs (AMD EPYC).", "r²SCAN phonons and stiffness of the unstrained crystal, in VASP (24 atoms): 916 s on 32 vCPUs (AMD EPYC).", "r²SCAN phonons and stiffness of the strained crystal, in VASP (24 atoms): 1,592 s on 32 vCPUs (Intel Xeon).", "PBEsol relaxation of the crystal, in VASP (6 atoms): 64 s on 16 vCPUs (AMD EPYC).", "PBEsol relaxations along the path, in VASP (6 atoms): 484 s on 16 vCPUs (AMD EPYC).", "RPBE relaxation of the crystal, in VASP (6 atoms): 69 s on 16 vCPUs (AMD EPYC).", "RPBE relaxations along the path, in VASP (6 atoms): 617 s on 16 vCPUs (AMD EPYC)."]}